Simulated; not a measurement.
{"series": "Thermal ALD from MoI4 and Si3H8", "what_changes": "the film or its face", "about": "These values are gathered from the members' own records, and the series may have further members that aren't given here. A pair of members is compared in the methods that have both. The methods disagree on it if two put it in opposite orders, each by more than any stated margin, and it's otherwise too close to tell if one is within that margin. Signs are counted likewise. A percentage is null where the mean size is within the margin. Agreement between methods doesn't show that they're right.", "quantities": [{"quantity": "the lowest temperature at which the film grows, limited or not, in K", "methods_and_checks": ["Our own mean-field simulations of thermal ALD on one face of the film, every 25 °C from 50 to 650 °C, with rate constants from plane-wave DFT: rev-vdW-DF2's structures and vibrations, and each functional's single points. The model has only the film's own surface and buries free carbon only where a quantity says so, so it can miss the decomposition that ends a real window. It assumes that by-products never return, so that an uphill cycle can run, that a dose of Si or B limits itself, and that just one layer of a compound film can react in a cycle, and mixes freely. It also assumes that H and a co-reactant's own species don't crowd the precursor's, though in DFT's layers they do. Many windows rest on that, so a note gives rev-vdW-DF2's value with shared crowding where it differs. Each cycle has its own list of steps, whose choice can change a carbon-bearing precursor's growth hundreds of times, and decide whether there is any. A full layer can jam, since a step's products need their whole size in it, which can give a false lack of growth. Growth counts as the film's where it's near its composition, the precursor doesn't go on depositing with its residues, and no one foreign solid stays favoured, with over one atom a nm² of its foreign elements on the face, through all the doses (in unlimited growth, the precursor's) of the last cycle, or of most of the last ones where they swing. One usually is after some dose, so a real film may be impure. Growth doesn't count as self-limited where a longer dose of the precursor, or of a co-reactant with Al or Zn, was found to raise the deposit steeply, to several layers. All four functionals put every checked deposition from a halide, a carbonyl or RuO4 too far uphill, by about half of its enthalpy's mean size, so a lack of growth, or etching, may be false even where they agree. This model missed our pass mark against published processes (70% of each outcome right, and temperatures within 50 K, better than guessing their median and 75% in order). So did an earlier version, whose cases guided its changes. It ran at its own doses, on flat faces, and is fitted to no case, but wasn't built blind to any. Growth counted, self-limited or not, at any temperature that the paper tried, unless one foreign solid stayed favoured. The figures are rev-vdW-DF2's. Its new cases are too few for a pass. Of 6 processes that grew the metal, it grew it in 3, but all of those are just old cases with one more dose. In 6 that grew an oxide or a nitride, it grew no metal, but nothing else either. For 7 precursors, its temperatures of decomposition were a mean 219 K from the published ones (42% of the absolute temperature; +162 K with its sign), or 120 K (23%; +40 K) if their carbon can become graphite, against 85 K for guessing their median. Many of the published ones are only upper bounds, and one is disputed. On the old cases, which are no test of the changes, it grew the metal in 19 of the 24 that did (RPBE in 4, and rev-vdW-DF2 in 2 if every adsorbate crowds every other), and wrongly in 3 of the 11 that didn't. It was off by 78 K (16%; +58 K) in 18 lowest reported temperatures of growth, against 47 K for guessing, and by 267 K (50%; +255 K) in 8 of decomposition, or 126 K (24%; +37 K) with graphite, against 86 K. Temperatures outside 50 to 650 °C count as those ends, and without graphite 9 of the 15 precursors didn't decompose below 650 °C. Most of the processes that grew the metal burn the ligands of Ru, Rh or Ir, and none confirms the model's growth from a chloride, or of a silicide or an aluminide. The model also missed our pass mark on published processes for Co, Cu, Ni, Pt, W and four nitrides, with no silicide or aluminide among them. They were listed beforehand, but the model was then changed after runs on closely related cycles, and a few weren't calculated. In rev-vdW-DF2 it grew the metal in 13 of 15 that did (7 if every adsorbate crowds every other, and 4 in RPBE), though two of those were only a Cu precursor's own decomposition. The count stayed at 13 until more of nitrogen's steps were added, which made it 14, but that came after these results had been seen, so the gain is no test. It grew the metal in just 2 of 12 more that had been set aside as poorer tests. It grew a conducting nitride in 2 of 10 that did, and only from 450 °C. Of 28 that gave an oxide, another nitride or nothing, it wrongly grew the conductor in 11 (4 with that crowding), and nothing in 14. With O₂ or O₃ as the only co-reactant, all 12 processes of Co, Cu, Ni and W really gave oxides, but it gave the metal in 7. It was off by a mean 122 K (23% of the absolute temperature; +89 K with its sign) in 11 lowest reported temperatures of growth, most of all on the nitrides, against 79 K for guessing their median. In 11 temperatures of decomposition, many only bounds and none on Cu or Ni, it was off by 264 K (51%; +264 K), or 135 K (26%; +84 K) with graphite, against 66 K. Those figures count as 650 °C the 2 that didn't grow below that, and the 7 that didn't decompose (1 with graphite)."], "members": [{"member": "Mo₃Si(110)", "note": "None up to 923 K in rev-vdW-DF2, r²SCAN+rVV10, optB88-vdW and RPBE. Any metal from the precursor by itself grows at this compound face's rates, though it would soon cover the face, so such growth may be false. MoI3 leaves as fast as its vapour pressure in the model allows at 425 to 450 °C in r²SCAN+rVV10. That rate is an upper bound, and the pressure can be several powers of ten off, so any etching, onset or end of growth there is unsure. In rev-vdW-DF2 MoI4's dose is over 10,000 times its vapour pressure at 50 to 75 °C, so it would probably just condense there. The model doesn't let it, so any growth there may be false."}, {"member": "Mo₅Si₃(110)", "note": "None up to 923 K in rev-vdW-DF2, r²SCAN+rVV10, optB88-vdW and RPBE. Any metal from the precursor by itself grows at this compound face's rates, though it would soon cover the face, so such growth may be false. MoI3 leaves as fast as its vapour pressure in the model allows at 400 to 500 °C in rev-vdW-DF2; 425 to 550 °C in r²SCAN+rVV10; 425 to 525 °C in optB88-vdW. That rate is an upper bound, and the pressure can be several powers of ten off, so any etching, onset or end of growth there is unsure. In rev-vdW-DF2 MoI4's dose is over 10,000 times its vapour pressure at 50 to 75 °C, so it would probably just condense there. The model doesn't let it, so any growth there may be false. Growth counts as self-limited at 525 to 550 °C in r²SCAN+rVV10, though it's unlimited at a lower temperature. Only thresholds tell the two apart, so it may still rise in step with the dose."}, {"member": "hexagonal MoSi₂(10-11)", "note": "None up to 923 K in RPBE. With shared crowding, none. At 175 °C rev-vdW-DF2 favours solid MoI2 after MoI4, by 0.13 eV an atom. The model keeps such atoms on top, for another dose to remove, so a real film may be less pure, or that solid. Any metal from the precursor by itself grows at this compound face's rates, though it would soon cover the face, so such growth may be false. MoI3 leaves as fast as its vapour pressure in the model allows at 425 °C in r²SCAN+rVV10. That rate is an upper bound, and the pressure can be several powers of ten off, so any etching, onset or end of growth there is unsure. In rev-vdW-DF2 MoI4's dose is over 10,000 times its vapour pressure at 50 to 75 °C, so it would probably just condense there. The model doesn't let it, so any growth there may be false. Such swings need the model's uniform layer, and may not be real. Whether the film grows up to 400 °C in rev-vdW-DF2 is reversed if a metal atom can join or leave the film with one halogen, as at a kink. Near or below the simulated amounts of I*, DFT's layers rebuild the face or react, so their saturation is unsure, and a real face may go on reacting.", "optB88-vdW": 398.0}, {"member": "tetragonal MoSi₂(110)", "note": "With shared crowding, 698 K. Any metal from the precursor by itself grows at this compound face's rates, though it would soon cover the face, so such growth may be false. MoI3 leaves as fast as its vapour pressure in the model allows at 400 to 475 °C in rev-vdW-DF2; 425 to 575 °C in r²SCAN+rVV10; 425 to 500 °C in optB88-vdW. That rate is an upper bound, and the pressure can be several powers of ten off, so any etching, onset or end of growth there is unsure. In rev-vdW-DF2 MoI4's dose is over 10,000 times its vapour pressure at 50 to 75 °C, so it would probably just condense there. The model doesn't let it, so any growth there may be false.", "rev-vdW-DF2": 598.0, "r²SCAN+rVV10": 673.0, "optB88-vdW": 548.0, "RPBE": 523.0}, {"member": "tetragonal MoSi₂(112)", "note": "None up to 923 K in RPBE. With shared crowding, 823 K. At 275 °C rev-vdW-DF2 favours solid MoI2 after MoI4, by 0.15 eV an atom. The model keeps such atoms on top, for another dose to remove, so a real film may be less pure, or that solid. Any metal from the precursor by itself grows at this compound face's rates, though it would soon cover the face, so such growth may be false. MoI3 leaves as fast as its vapour pressure in the model allows at 425 °C in r²SCAN+rVV10. That rate is an upper bound, and the pressure can be several powers of ten off, so any etching, onset or end of growth there is unsure. In rev-vdW-DF2 MoI4's dose is over 10,000 times its vapour pressure at 50 to 75 °C, so it would probably just condense there. The model doesn't let it, so any growth there may be false. Near or below the simulated amounts of I* and Si*, DFT's layers rebuild the face or react, so their saturation is unsure, and a real face may go on reacting.", "rev-vdW-DF2": 423.0, "r²SCAN+rVV10": 473.0, "optB88-vdW": 473.0}]}, {"quantity": "the lowest temperature at which the precursor by itself goes on depositing its metal, or a carbide, nitride, oxide or phosphide of it, in K", "methods_and_checks": ["Our own mean-field simulations of thermal ALD on one face of the film, every 25 °C from 50 to 650 °C, with rate constants from plane-wave DFT: rev-vdW-DF2's structures and vibrations, and each functional's single points. The model has only the film's own surface and buries free carbon only where a quantity says so, so it can miss the decomposition that ends a real window. It assumes that by-products never return, so that an uphill cycle can run, that a dose of Si or B limits itself, and that just one layer of a compound film can react in a cycle, and mixes freely. It also assumes that H and a co-reactant's own species don't crowd the precursor's, though in DFT's layers they do. Many windows rest on that, so a note gives rev-vdW-DF2's value with shared crowding where it differs. Each cycle has its own list of steps, whose choice can change a carbon-bearing precursor's growth hundreds of times, and decide whether there is any. A full layer can jam, since a step's products need their whole size in it, which can give a false lack of growth. Growth counts as the film's where it's near its composition, the precursor doesn't go on depositing with its residues, and no one foreign solid stays favoured, with over one atom a nm² of its foreign elements on the face, through all the doses (in unlimited growth, the precursor's) of the last cycle, or of most of the last ones where they swing. One usually is after some dose, so a real film may be impure. Growth doesn't count as self-limited where a longer dose of the precursor, or of a co-reactant with Al or Zn, was found to raise the deposit steeply, to several layers. All four functionals put every checked deposition from a halide, a carbonyl or RuO4 too far uphill, by about half of its enthalpy's mean size, so a lack of growth, or etching, may be false even where they agree. This model missed our pass mark against published processes (70% of each outcome right, and temperatures within 50 K, better than guessing their median and 75% in order). So did an earlier version, whose cases guided its changes. It ran at its own doses, on flat faces, and is fitted to no case, but wasn't built blind to any. Growth counted, self-limited or not, at any temperature that the paper tried, unless one foreign solid stayed favoured. The figures are rev-vdW-DF2's. Its new cases are too few for a pass. Of 6 processes that grew the metal, it grew it in 3, but all of those are just old cases with one more dose. In 6 that grew an oxide or a nitride, it grew no metal, but nothing else either. For 7 precursors, its temperatures of decomposition were a mean 219 K from the published ones (42% of the absolute temperature; +162 K with its sign), or 120 K (23%; +40 K) if their carbon can become graphite, against 85 K for guessing their median. Many of the published ones are only upper bounds, and one is disputed. On the old cases, which are no test of the changes, it grew the metal in 19 of the 24 that did (RPBE in 4, and rev-vdW-DF2 in 2 if every adsorbate crowds every other), and wrongly in 3 of the 11 that didn't. It was off by 78 K (16%; +58 K) in 18 lowest reported temperatures of growth, against 47 K for guessing, and by 267 K (50%; +255 K) in 8 of decomposition, or 126 K (24%; +37 K) with graphite, against 86 K. Temperatures outside 50 to 650 °C count as those ends, and without graphite 9 of the 15 precursors didn't decompose below 650 °C. Most of the processes that grew the metal burn the ligands of Ru, Rh or Ir, and none confirms the model's growth from a chloride, or of a silicide or an aluminide. The model also missed our pass mark on published processes for Co, Cu, Ni, Pt, W and four nitrides, with no silicide or aluminide among them. They were listed beforehand, but the model was then changed after runs on closely related cycles, and a few weren't calculated. In rev-vdW-DF2 it grew the metal in 13 of 15 that did (7 if every adsorbate crowds every other, and 4 in RPBE), though two of those were only a Cu precursor's own decomposition. The count stayed at 13 until more of nitrogen's steps were added, which made it 14, but that came after these results had been seen, so the gain is no test. It grew the metal in just 2 of 12 more that had been set aside as poorer tests. It grew a conducting nitride in 2 of 10 that did, and only from 450 °C. Of 28 that gave an oxide, another nitride or nothing, it wrongly grew the conductor in 11 (4 with that crowding), and nothing in 14. With O₂ or O₃ as the only co-reactant, all 12 processes of Co, Cu, Ni and W really gave oxides, but it gave the metal in 7. It was off by a mean 122 K (23% of the absolute temperature; +89 K with its sign) in 11 lowest reported temperatures of growth, most of all on the nitrides, against 79 K for guessing their median. In 11 temperatures of decomposition, many only bounds and none on Cu or Ni, it was off by 264 K (51%; +264 K), or 135 K (26%; +84 K) with graphite, against 66 K. Those figures count as 650 °C the 2 that didn't grow below that, and the 7 that didn't decompose (1 with graphite)."], "members": [{"member": "Mo₃Si(110)", "note": "Any metal from the precursor by itself grows at this compound face's rates, though it would soon cover the face, so such growth may be false. MoI3 leaves as fast as its vapour pressure in the model allows at 425 to 450 °C in r²SCAN+rVV10. That rate is an upper bound, and the pressure can be several powers of ten off, so any etching, onset or end of growth there is unsure. In rev-vdW-DF2 MoI4's dose is over 10,000 times its vapour pressure at 50 to 75 °C, so it would probably just condense there. The model doesn't let it, so any growth there may be false.", "rev-vdW-DF2": 423.0, "RPBE": 398.0}, {"member": "Mo₅Si₃(110)", "note": "Any metal from the precursor by itself grows at this compound face's rates, though it would soon cover the face, so such growth may be false. MoI3 leaves as fast as its vapour pressure in the model allows at 400 to 500 °C in rev-vdW-DF2; 425 to 550 °C in r²SCAN+rVV10; 425 to 500 °C in optB88-vdW. That rate is an upper bound, and the pressure can be several powers of ten off, so any etching, onset or end of growth there is unsure. In rev-vdW-DF2 MoI4's dose is over 10,000 times its vapour pressure at 50 to 75 °C, so it would probably just condense there. The model doesn't let it, so any growth there may be false.", "rev-vdW-DF2": 698.0, "r²SCAN+rVV10": 798.0, "optB88-vdW": 673.0, "RPBE": 623.0}, {"member": "hexagonal MoSi₂(10-11)", "note": "Any metal from the precursor by itself grows at this compound face's rates, though it would soon cover the face, so such growth may be false. MoI3 leaves as fast as its vapour pressure in the model allows at 425 °C in r²SCAN+rVV10. That rate is an upper bound, and the pressure can be several powers of ten off, so any etching, onset or end of growth there is unsure. In rev-vdW-DF2 MoI4's dose is over 10,000 times its vapour pressure at 50 to 75 °C, so it would probably just condense there. The model doesn't let it, so any growth there may be false. Near or below the simulated amounts of I*, DFT's layers rebuild the face or react, so their saturation is unsure, and a real face may go on reacting.", "rev-vdW-DF2": 423.0, "optB88-vdW": 423.0}, {"member": "tetragonal MoSi₂(110)", "note": "Any metal from the precursor by itself grows at this compound face's rates, though it would soon cover the face, so such growth may be false. MoI3 leaves as fast as its vapour pressure in the model allows at 400 to 475 °C in rev-vdW-DF2; 425 to 575 °C in r²SCAN+rVV10; 425 to 500 °C in optB88-vdW. That rate is an upper bound, and the pressure can be several powers of ten off, so any etching, onset or end of growth there is unsure. In rev-vdW-DF2 MoI4's dose is over 10,000 times its vapour pressure at 50 to 75 °C, so it would probably just condense there. The model doesn't let it, so any growth there may be false.", "rev-vdW-DF2": 648.0, "r²SCAN+rVV10": 748.0, "optB88-vdW": 648.0, "RPBE": 573.0}, {"member": "tetragonal MoSi₂(112)", "note": "Any metal from the precursor by itself grows at this compound face's rates, though it would soon cover the face, so such growth may be false. MoI3 leaves as fast as its vapour pressure in the model allows at 425 °C in r²SCAN+rVV10. That rate is an upper bound, and the pressure can be several powers of ten off, so any etching, onset or end of growth there is unsure. In rev-vdW-DF2 MoI4's dose is over 10,000 times its vapour pressure at 50 to 75 °C, so it would probably just condense there. The model doesn't let it, so any growth there may be false. Near or below the simulated amounts of I*, DFT's layers rebuild the face or react, so their saturation is unsure, and a real face may go on reacting.", "rev-vdW-DF2": 573.0, "r²SCAN+rVV10": 598.0, "optB88-vdW": 598.0, "RPBE": 573.0}]}, {"quantity": "the width of the film's window of self-limited growth up to 400 °C, in K (25 for each temperature in it)", "methods_and_checks": ["Our own mean-field simulations of thermal ALD on one face of the film, every 25 °C from 50 to 650 °C, with rate constants from plane-wave DFT: rev-vdW-DF2's structures and vibrations, and each functional's single points. The model has only the film's own surface and buries free carbon only where a quantity says so, so it can miss the decomposition that ends a real window. It assumes that by-products never return, so that an uphill cycle can run, that a dose of Si or B limits itself, and that just one layer of a compound film can react in a cycle, and mixes freely. It also assumes that H and a co-reactant's own species don't crowd the precursor's, though in DFT's layers they do. Many windows rest on that, so a note gives rev-vdW-DF2's value with shared crowding where it differs. Each cycle has its own list of steps, whose choice can change a carbon-bearing precursor's growth hundreds of times, and decide whether there is any. A full layer can jam, since a step's products need their whole size in it, which can give a false lack of growth. Growth counts as the film's where it's near its composition, the precursor doesn't go on depositing with its residues, and no one foreign solid stays favoured, with over one atom a nm² of its foreign elements on the face, through all the doses (in unlimited growth, the precursor's) of the last cycle, or of most of the last ones where they swing. One usually is after some dose, so a real film may be impure. Growth doesn't count as self-limited where a longer dose of the precursor, or of a co-reactant with Al or Zn, was found to raise the deposit steeply, to several layers. All four functionals put every checked deposition from a halide, a carbonyl or RuO4 too far uphill, by about half of its enthalpy's mean size, so a lack of growth, or etching, may be false even where they agree. This model missed our pass mark against published processes (70% of each outcome right, and temperatures within 50 K, better than guessing their median and 75% in order). So did an earlier version, whose cases guided its changes. It ran at its own doses, on flat faces, and is fitted to no case, but wasn't built blind to any. Growth counted, self-limited or not, at any temperature that the paper tried, unless one foreign solid stayed favoured. The figures are rev-vdW-DF2's. Its new cases are too few for a pass. Of 6 processes that grew the metal, it grew it in 3, but all of those are just old cases with one more dose. In 6 that grew an oxide or a nitride, it grew no metal, but nothing else either. For 7 precursors, its temperatures of decomposition were a mean 219 K from the published ones (42% of the absolute temperature; +162 K with its sign), or 120 K (23%; +40 K) if their carbon can become graphite, against 85 K for guessing their median. Many of the published ones are only upper bounds, and one is disputed. On the old cases, which are no test of the changes, it grew the metal in 19 of the 24 that did (RPBE in 4, and rev-vdW-DF2 in 2 if every adsorbate crowds every other), and wrongly in 3 of the 11 that didn't. It was off by 78 K (16%; +58 K) in 18 lowest reported temperatures of growth, against 47 K for guessing, and by 267 K (50%; +255 K) in 8 of decomposition, or 126 K (24%; +37 K) with graphite, against 86 K. Temperatures outside 50 to 650 °C count as those ends, and without graphite 9 of the 15 precursors didn't decompose below 650 °C. Most of the processes that grew the metal burn the ligands of Ru, Rh or Ir, and none confirms the model's growth from a chloride, or of a silicide or an aluminide. The model also missed our pass mark on published processes for Co, Cu, Ni, Pt, W and four nitrides, with no silicide or aluminide among them. They were listed beforehand, but the model was then changed after runs on closely related cycles, and a few weren't calculated. In rev-vdW-DF2 it grew the metal in 13 of 15 that did (7 if every adsorbate crowds every other, and 4 in RPBE), though two of those were only a Cu precursor's own decomposition. The count stayed at 13 until more of nitrogen's steps were added, which made it 14, but that came after these results had been seen, so the gain is no test. It grew the metal in just 2 of 12 more that had been set aside as poorer tests. It grew a conducting nitride in 2 of 10 that did, and only from 450 °C. Of 28 that gave an oxide, another nitride or nothing, it wrongly grew the conductor in 11 (4 with that crowding), and nothing in 14. With O₂ or O₃ as the only co-reactant, all 12 processes of Co, Cu, Ni and W really gave oxides, but it gave the metal in 7. It was off by a mean 122 K (23% of the absolute temperature; +89 K with its sign) in 11 lowest reported temperatures of growth, most of all on the nitrides, against 79 K for guessing their median. In 11 temperatures of decomposition, many only bounds and none on Cu or Ni, it was off by 264 K (51%; +264 K), or 135 K (26%; +84 K) with graphite, against 66 K. Those figures count as 650 °C the 2 that didn't grow below that, and the 7 that didn't decompose (1 with graphite)."], "members": [{"member": "Mo₃Si(110)", "note": "Any metal from the precursor by itself grows at this compound face's rates, though it would soon cover the face, so such growth may be false. MoI3 leaves as fast as its vapour pressure in the model allows at 425 to 450 °C in r²SCAN+rVV10. That rate is an upper bound, and the pressure can be several powers of ten off, so any etching, onset or end of growth there is unsure. In rev-vdW-DF2 MoI4's dose is over 10,000 times its vapour pressure at 50 to 75 °C, so it would probably just condense there. The model doesn't let it, so any growth there may be false.", "rev-vdW-DF2": 0.0, "optB88-vdW": 0.0, "RPBE": 0.0}, {"member": "Mo₅Si₃(110)", "note": "Any metal from the precursor by itself grows at this compound face's rates, though it would soon cover the face, so such growth may be false. MoI3 leaves as fast as its vapour pressure in the model allows at 400 to 500 °C in rev-vdW-DF2; 425 to 550 °C in r²SCAN+rVV10; 425 to 525 °C in optB88-vdW. That rate is an upper bound, and the pressure can be several powers of ten off, so any etching, onset or end of growth there is unsure. In rev-vdW-DF2 MoI4's dose is over 10,000 times its vapour pressure at 50 to 75 °C, so it would probably just condense there. The model doesn't let it, so any growth there may be false. Growth counts as self-limited at 525 to 550 °C in r²SCAN+rVV10, though it's unlimited at a lower temperature. Only thresholds tell the two apart, so it may still rise in step with the dose.", "rev-vdW-DF2": 0.0, "optB88-vdW": 0.0, "RPBE": 0.0}, {"member": "hexagonal MoSi₂(10-11)", "note": "With shared crowding, 0 K. At 175 °C rev-vdW-DF2 favours solid MoI2 after MoI4, by 0.13 eV an atom. The model keeps such atoms on top, for another dose to remove, so a real film may be less pure, or that solid. Any metal from the precursor by itself grows at this compound face's rates, though it would soon cover the face, so such growth may be false. MoI3 leaves as fast as its vapour pressure in the model allows at 425 °C in r²SCAN+rVV10. That rate is an upper bound, and the pressure can be several powers of ten off, so any etching, onset or end of growth there is unsure. In rev-vdW-DF2 MoI4's dose is over 10,000 times its vapour pressure at 50 to 75 °C, so it would probably just condense there. The model doesn't let it, so any growth there may be false. Such swings need the model's uniform layer, and may not be real. Whether the film grows up to 400 °C in rev-vdW-DF2 is reversed if a metal atom can join or leave the film with one halogen, as at a kink. Near or below the simulated amounts of I*, DFT's layers rebuild the face or react, so their saturation is unsure, and a real face may go on reacting.", "RPBE": 0.0}, {"member": "tetragonal MoSi₂(110)", "note": "With shared crowding, 0 K. Any metal from the precursor by itself grows at this compound face's rates, though it would soon cover the face, so such growth may be false. MoI3 leaves as fast as its vapour pressure in the model allows at 400 to 475 °C in rev-vdW-DF2; 425 to 575 °C in r²SCAN+rVV10; 425 to 500 °C in optB88-vdW. That rate is an upper bound, and the pressure can be several powers of ten off, so any etching, onset or end of growth there is unsure. In rev-vdW-DF2 MoI4's dose is over 10,000 times its vapour pressure at 50 to 75 °C, so it would probably just condense there. The model doesn't let it, so any growth there may be false."}, {"member": "tetragonal MoSi₂(112)", "note": "With shared crowding, 0 K. At 275 °C rev-vdW-DF2 favours solid MoI2 after MoI4, by 0.15 eV an atom. The model keeps such atoms on top, for another dose to remove, so a real film may be less pure, or that solid. Any metal from the precursor by itself grows at this compound face's rates, though it would soon cover the face, so such growth may be false. MoI3 leaves as fast as its vapour pressure in the model allows at 425 °C in r²SCAN+rVV10. That rate is an upper bound, and the pressure can be several powers of ten off, so any etching, onset or end of growth there is unsure. In rev-vdW-DF2 MoI4's dose is over 10,000 times its vapour pressure at 50 to 75 °C, so it would probably just condense there. The model doesn't let it, so any growth there may be false. Near or below the simulated amounts of I* and Si*, DFT's layers rebuild the face or react, so their saturation is unsure, and a real face may go on reacting.", "RPBE": 0.0}]}]}